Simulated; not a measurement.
{"material": "Fm-3m TaC(100) on P-3m1 Mg₃Nb₆O₁₁(01-12)", "family": "metals on semiconductors and insulators", "design": {"substrate": "Mg3Nb6O11", "film": "TaC", "fit": 1}, "method": "One abrupt interface between two stoichiometric slabs in vacuum, at 0 K, with the film strained to the substrate. Indices are on the axes of each space group's standard setting. Each crystal was relaxed beforehand in r²SCAN+rVV10 in VASP. The learned potential PET-MAD ranked its faces and endings, and with D3 chose the arrangement, and but for magnetic metals and some other magnets set the film's thinning and inner displacements and each slab's far face, which DFT holds as they are. r²SCAN+rVV10 in our DFT code (PAW, 480 eV, dipole correction) relaxed up to 6 Å on each side of the interface, and the same atoms of each slab alone, for up to three pairs of endings. The values are those of the pair with the highest work of separation less the cost of its two cuts, which is the potential's less what the bare slabs gain in DFT. Band edges are those of the unstrained bulk crystals in HSE06, plus any spin–orbit shift from r²SCAN in VASP, lined up by the atoms' potentials in each slab's middle, and followed to the interface along any field there.", "check_against_measurements": {"summary": "The barriers were compared with published measurements on 249 pairs, whatever face was measured and with a pair's two barriers related by its measured gap, and were 0.45 eV off for electrons and 0.53 for holes (root mean square), with the largest misses on wide gaps. Their differences between two substrates under one metal beat predicting none, though for electrons only narrowly without the gaps of over 5 eV, but those between two metals on one substrate didn't: they were 0.44 eV off against 0.38, though 70% of those measured at 0.2 eV or more had the right sign. The works were compared with those of 62 pairs, mostly from liquid drops on ceramics or glass and then raised by 28% (the median by which the solid metals' calculated surface energies exceed their liquids' measured surface tensions), and were 0.76 J/m² too high on average, most of all on nitrides, SiC and diamond, and their differences were worse than predicting none (1.04 against 0.54 J/m²). The dipole is unchecked. Where two metals' barriers were calculated to differ by 0.65 eV or more, the measured difference was typically a third of that, so a ranking of metals is the calculation's, and may not hold in real contacts. The 25 electron barriers that were calculated at 0.6 eV or less, with 1.5 eV or more for holes, were 0.5 eV too low on average. About a fifth of the library was added after this comparison: most of its magnets, ordered alloys and semimetals, every crystal of over 24 atoms, and those with Pr, Nd or a noble gas. Eleven electron barriers with those metals, seven of them Cr's, were then 0.77 eV off, or 0.43 without Cr on BN, which was 2.2 eV too low. Three more were stopped unfinished.", "properties": {"electron barrier": {"bar": "missed, with an error in a change of substrate of 0.63 eV, against a bar of 0.40 and 1.31 for predicting no change", "least_change_taken_as_resolved": "0.65 eV"}, "hole barrier": {"bar": "missed, with an error in a change of substrate of 0.80 eV, against a bar of 0.40 and 1.71 for predicting no change", "least_change_taken_as_resolved": "0.8 eV"}}, "failed": {"a barrier's change between two metals on one substrate": "an error of 0.44 eV, against a bar of 0.40 and 0.38 for predicting no change", "work of separation": "an error in a change of 1.04 J/m², against a bar of 0.45 and 0.54 for predicting no change"}}, "warnings": ["Nothing tests how far the two crystals would react in time, or whether this interface could be grown. Other faces, endings or oxygen contents can give very different values."], "caution": "Some of these results are doubtful; see the notes after them.", "substrate": {"formula": "Mg3Nb6O11", "space_group": "P-3m1", "lattice_lengths_A": [6.031, 6.031, 7.445], "face": "(01-12)", "cells_in_the_ending": 1, "outer_planes_before_relaxing": "O, NbO₂ at 0.5 Å, MgNb₂O₂ at 1.0 Å, MgO at 1.5 Å (the cut goes through a plane of O₂, and leaves it partly filled, with O)", "on_the_relaxed_bare_face": "each element's outermost atom lies at a depth of 0.0 Å for O, 0.9 Å for Nb and 1.4 Å for Mg", "hse06_gap_eV": 1.18, "r2scan_rvv10_gap_without_spin_orbit_coupling_eV": 0.48, "spin_orbit_coupling_included": true, "bare_ionisation_energy_eV": 3.84, "bare_electron_affinity_eV": 2.65}, "film": {"formula": "TaC", "space_group": "Fm-3m", "lattice_lengths_A": [4.455, 4.455, 4.455], "face": "(100)", "cells_in_the_ending": 1, "outer_planes_before_relaxing": "TaC, TaC at 2.2 Å", "on_the_relaxed_bare_face": "each element's outermost atom lies at a depth of 0.0 Å for C and 0.2 Å for Ta", "note": "The lattice lengths are the unstrained crystal's, and the bare levels the strained film's.", "bare_work_function_eV": 3.67}, "fit": "8 cells of TaC(100) on 1 of Mg₃Nb₆O₁₁(01-12), with [011] along [2-1-10], in 77.4 Å² and 256 atoms; the film is strained by +1.8% and −4.3% in the plane and +0.4% along its normal", "values": {"electron_barrier_eV": 0.5, "hole_barrier_eV": 0.69, "work_of_separation_J_per_m2": 2.11, "shortest_distance_across_A": 2.04, "interface_dipole_eV": 0.52}, "standard_errors": {}, "definitions": {"electron_barrier_eV": "The substrate's conduction edge less the Fermi level.", "hole_barrier_eV": "The Fermi level less the substrate's valence edge.", "work_of_separation_J_per_m2": "The energy to part the interface into two relaxed slabs, with the film still strained.", "shortest_distance_across_A": "The shortest distance between an atom of the substrate and one of the film.", "interface_dipole_eV": "How far joining raises the film's levels against the substrate's, from where a common vacuum level puts them."}, "search": ["the learned potential PET-MAD, with D3's dispersion, relaxed 32 placings, and has a work of separation of 2.16 J/m² for this one", "Mg₃Nb₆O₁₁ ends, before relaxing and in one cell of its face, in O, NbO₂ at 0.5 Å, MgNb₂O₂ at 1.0 Å, MgO at 1.5 Å (the cut goes through a plane of O₂, and leaves it partly filled, with O)", "TaC ends, before relaxing and in one cell of its face, in TaC, TaC at 2.2 Å"], "other_endings": [], "bonding": "shortest distance across 2.04 Å (Ta–O, the film's atom first); contacts within 1.17 times their covalent radii and 0.7 Å of both atoms' shortest: Ta–O 7.8 per nm² at 2.04–2.28 Å, C–Nb 5.2 per nm² at 2.19–2.36 Å, C–Mg 1.3 per nm² at 2.38 Å, Ta–Mg 1.3 per nm² at 2.76 Å, Ta–Nb 2.6 per nm² at 2.89–3.46 Å", "structure": {"cell_A": [[6.031, 0.0, 0.0], [0.0, 12.828, 0.0], [0.0, 0.0, 50.4]], "symbols": "O Nb O O O O Mg Nb Nb Mg O Nb Nb Mg O O O O Nb O O Nb O O O O Mg Nb Nb Mg O Nb Nb Mg O O O O Nb O O Nb O O O O Mg Nb Nb Mg O Nb Nb Mg O O O O Nb O O Nb O O O O Mg Nb Nb Mg O Nb Nb Mg O O O O Nb O O Nb O O O O Mg Nb Nb Mg O Nb Nb Mg O O O O Nb O O Nb O O O O Mg Nb Nb Mg O Nb Nb Mg O O O O Nb O O Nb O O O O Mg Nb Nb Mg O Nb Nb Mg O O O O Nb O O Nb O O O O Mg Nb Nb Mg O Nb Nb Mg O O O O Nb O Ta C Ta C Ta C Ta C Ta C Ta C Ta C Ta C Ta C Ta C Ta C Ta C Ta C Ta C Ta C Ta C Ta C Ta C Ta C Ta C Ta C Ta C Ta C Ta C Ta C Ta C Ta C Ta C Ta C Ta C Ta C Ta C Ta C Ta C Ta C Ta C Ta C Ta C Ta C Ta C Ta C Ta C Ta C Ta C Ta C Ta C Ta C Ta C", "substrate_atoms": 160, "positions_from_the_learned_potential_A": [[4.23, 0.02, 6.82], [3.43, 1.43, 7.66], [5.87, 7.95, 7.24], [2.78, 7.93, 7.53], [4.62, 2.85, 7.83], [1.88, 2.59, 7.65], [0.03, 6.27, 8.14], [1.24, 9.32, 7.96], [4.45, 9.07, 8.04], [3.07, 4.15, 8.36], [3.0, 10.58, 8.16], [4.8, 11.73, 8.63], [1.49, 11.81, 8.95], [0.26, 2.42, 8.82], [1.62, 5.46, 8.84], [4.42, 5.56, 8.85], [3.1, 0.52, 9.3], [0.12, 0.47, 9.25], [2.97, 6.94, 9.48], [1.4, 8.35, 9.8], [4.49, 8.43, 9.91], [6.01, 9.9, 10.26], [3.02, 3.51, 10.31], [0.04, 3.5, 10.47], [1.43, 11.3, 10.89], [4.6, 11.35, 10.72], [3.03, 1.65, 10.95], [4.41, 4.95, 10.92], [1.64, 4.95, 10.93], [6.0, 12.73, 11.36], [6.02, 6.28, 11.31], [1.61, 7.58, 11.85], [4.39, 7.57, 11.86], [3.08, 10.94, 11.95], [4.62, 1.27, 11.95], [1.4, 1.27, 11.94], [6.01, 9.03, 12.28], [3.02, 9.02, 12.42], [0.0, 2.68, 12.55], [4.52, 4.15, 12.9], [1.51, 4.15, 12.9], [3.02, 5.63, 13.25], [0.0, 12.11, 13.38], [3.02, 12.08, 13.53], [4.43, 7.03, 13.84], [1.6, 7.03, 13.84], [0.0, 10.19, 13.87], [1.4, 0.71, 13.95], [4.63, 0.71, 13.95], [3.02, 8.44, 14.41], [3.02, 2.03, 14.41], [4.63, 3.34, 14.88], [1.4, 3.34, 14.88], [6.03, 6.69, 14.96], [1.6, 9.85, 14.99], [4.43, 9.85, 14.99], [3.02, 4.8, 15.3], [0.0, 4.77, 15.45], [3.02, 11.25, 15.58], [1.51, 12.73, 15.93], [4.52, 12.73, 15.93], [6.03, 1.37, 16.28], [3.02, 7.86, 16.41], [6.03, 7.83, 16.56], [1.41, 2.78, 16.87], [4.62, 2.78, 16.87], [3.02, 5.93, 16.9], [4.41, 9.28, 16.99], [1.62, 9.28, 16.99], [0.0, 4.19, 17.45], [0.0, 10.6, 17.45], [1.62, 11.92, 17.91], [4.41, 11.92, 17.91], [3.02, 2.44, 18.0], [4.62, 5.6, 18.02], [1.41, 5.6, 18.02], [0.0, 0.54, 18.33], [3.02, 0.52, 18.49], [0.0, 7.0, 18.61], [4.52, 8.47, 18.96], [1.51, 8.47, 18.96], [3.02, 9.95, 19.31], [0.0, 3.6, 19.44], [3.02, 3.58, 19.59], [4.43, 11.35, 19.91], [1.6, 11.35, 19.91], [0.0, 1.68, 19.93], [1.4, 5.03, 20.02], [4.63, 5.03, 20.02], [3.02, 12.76, 20.48], [3.02, 6.35, 20.48], [4.63, 7.67, 20.94], [1.4, 7.67, 20.94], [6.03, 11.01, 21.03], [1.6, 1.34, 21.05], [4.43, 1.34, 21.05], [3.02, 9.12, 21.36], [0.0, 9.09, 21.52], [3.02, 2.74, 21.64], [1.51, 4.22, 21.99], [4.52, 4.22, 21.99], [6.03, 5.69, 22.34], [3.02, 12.18, 22.47], [6.03, 12.15, 22.62], [1.41, 7.1, 22.94], [4.62, 7.1, 22.94], [3.02, 10.25, 22.96], [4.41, 0.77, 23.05], [1.62, 0.77, 23.05], [0.0, 8.51, 23.51], [0.0, 2.09, 23.51], [1.62, 3.41, 23.97], [4.41, 3.41, 23.97], [3.02, 6.76, 24.06], [4.62, 9.92, 24.08], [1.41, 9.92, 24.08], [0.0, 4.86, 24.4], [3.02, 4.84, 24.55], [0.0, 11.32, 24.67], [4.52, 12.79, 25.03], [1.51, 12.79, 25.03], [3.02, 1.44, 25.38], [0.04, 7.84, 25.52], [3.06, 7.76, 25.77], [4.36, 2.87, 25.92], [1.64, 2.89, 26.02], [0.1, 5.89, 26.25], [1.46, 9.28, 26.04], [4.66, 9.28, 26.06], [3.08, 4.11, 27.01], [3.06, 10.64, 26.48], [4.67, 12.03, 26.99], [1.45, 11.99, 26.95], [5.98, 2.39, 26.81], [1.69, 5.57, 27.57], [4.52, 5.56, 27.55], [2.95, 0.67, 27.46], [0.08, 0.58, 27.4], [3.1, 6.99, 27.93], [1.6, 8.51, 28.06], [4.64, 8.47, 28.04], [0.08, 9.99, 28.23], [2.98, 3.57, 29.15], [5.34, 3.12, 28.43], [1.48, 11.42, 28.87], [4.73, 11.4, 28.88], [1.98, 1.64, 29.14], [4.7, 4.93, 29.64], [1.92, 5.25, 29.99], [0.07, 11.84, 30.19], [0.2, 6.6, 30.09], [1.85, 8.13, 30.18], [4.61, 8.06, 30.17], [3.11, 11.6, 29.92], [3.44, 0.76, 30.22], [0.39, 0.94, 30.22], [0.19, 9.65, 30.35], [3.27, 9.65, 30.3], [4.84, 2.23, 30.08], [0.35, 3.76, 30.41], [1.85, 2.01, 43.35], [0.34, 0.4, 43.58], [0.34, 3.61, 41.2], [1.85, 2.0, 41.28], [1.85, 2.0, 39.02], [3.36, 3.61, 39.02], [0.34, 3.61, 36.81], [1.85, 2.01, 36.84], [1.86, 2.01, 34.64], [0.34, 3.61, 34.62], [0.37, 3.61, 32.45], [1.88, 2.05, 32.36], [1.85, 11.63, 43.35], [0.34, 10.02, 43.58], [0.34, 0.4, 41.2], [1.85, 11.63, 41.28], [1.85, 11.63, 39.02], [3.36, 0.4, 39.02], [0.34, 0.39, 36.78], [1.85, 11.62, 36.79], [1.85, 11.63, 34.52], [0.35, 0.41, 34.58], [0.39, 0.51, 32.46], [1.84, 11.66, 32.12], [1.85, 8.42, 43.35], [0.34, 6.82, 43.58], [0.34, 10.02, 41.2], [1.85, 8.42, 41.28], [1.85, 8.42, 39.02], [3.36, 10.02, 39.02], [0.34, 10.02, 36.78], [1.85, 8.42, 36.8], [1.84, 8.41, 34.53], [0.33, 10.02, 34.58], [0.32, 10.05, 32.43], [1.83, 8.38, 32.35], [1.85, 5.21, 43.35], [0.34, 3.61, 43.58], [0.34, 6.81, 41.2], [1.85, 5.21, 41.28], [1.85, 5.21, 39.02], [3.36, 6.81, 39.02], [0.34, 6.82, 36.8], [1.85, 5.22, 36.78], [1.84, 5.22, 34.53], [0.34, 6.82, 34.57], [0.32, 6.75, 32.38], [1.86, 5.17, 32.24], [4.87, 2.01, 43.35], [3.36, 0.4, 43.58], [3.36, 3.61, 41.2], [4.86, 2.0, 41.28], [4.86, 2.0, 39.02], [0.34, 3.61, 39.02], [3.35, 3.61, 36.81], [4.86, 2.0, 36.8], [4.87, 2.01, 34.56], [3.37, 3.62, 34.58], [3.38, 3.63, 32.45], [4.87, 2.05, 32.32], [4.87, 11.63, 43.35], [3.36, 10.02, 43.58], [3.36, 0.4, 41.2], [4.86, 11.63, 41.28], [4.86, 11.63, 39.02], [0.34, 0.4, 39.02], [3.35, 0.39, 36.76], [4.86, 11.63, 36.79], [4.86, 11.63, 34.52], [3.36, 0.4, 34.55], [3.36, 0.44, 32.39], [4.87, 11.65, 32.16], [4.87, 8.42, 43.35], [3.36, 6.82, 43.58], [3.36, 10.02, 41.2], [4.86, 8.42, 41.28], [4.86, 8.42, 39.02], [0.34, 10.02, 39.02], [3.35, 10.02, 36.78], [4.86, 8.42, 36.8], [4.85, 8.41, 34.53], [3.35, 10.03, 34.57], [3.33, 10.01, 32.41], [4.84, 8.37, 32.35], [4.87, 5.21, 43.35], [3.36, 3.61, 43.58], [3.36, 6.81, 41.2], [4.86, 5.21, 41.28], [4.86, 5.21, 39.02], [0.34, 6.81, 39.02], [3.36, 6.82, 36.81], [4.86, 5.21, 36.8], [4.87, 5.22, 34.58], [3.35, 6.81, 34.55], [3.35, 6.72, 32.34], [4.87, 5.18, 32.29]], "relaxed_positions_A": [[4.23, 0.02, 6.82], [3.43, 1.43, 7.66], [5.87, 7.95, 7.24], [2.78, 7.93, 7.53], [4.62, 2.85, 7.83], [1.88, 2.59, 7.65], [0.03, 6.27, 8.14], [1.24, 9.32, 7.96], [4.45, 9.07, 8.04], [3.07, 4.15, 8.36], [3.0, 10.58, 8.16], [4.8, 11.73, 8.63], [1.49, 11.81, 8.95], [0.26, 2.42, 8.82], [1.62, 5.46, 8.84], [4.42, 5.56, 8.85], [3.1, 0.52, 9.3], [0.12, 0.47, 9.25], [2.97, 6.94, 9.48], [1.4, 8.35, 9.8], [4.49, 8.43, 9.91], [6.01, 9.9, 10.26], [3.02, 3.51, 10.31], [0.04, 3.5, 10.47], [1.43, 11.3, 10.89], [4.6, 11.35, 10.72], [3.03, 1.65, 10.95], [4.41, 4.95, 10.92], [1.64, 4.95, 10.93], [6.0, 12.73, 11.36], [6.02, 6.28, 11.31], [1.61, 7.58, 11.85], [4.39, 7.57, 11.86], [3.08, 10.94, 11.95], [4.62, 1.27, 11.95], [1.4, 1.27, 11.94], [6.01, 9.03, 12.28], [3.02, 9.02, 12.42], [0.0, 2.68, 12.55], [4.52, 4.15, 12.9], [1.51, 4.15, 12.9], [3.02, 5.63, 13.25], [0.0, 12.11, 13.38], [3.02, 12.08, 13.53], [4.43, 7.03, 13.84], [1.6, 7.03, 13.84], [0.0, 10.19, 13.87], [1.4, 0.71, 13.95], [4.63, 0.71, 13.95], [3.02, 8.44, 14.41], [3.02, 2.03, 14.41], [4.63, 3.34, 14.88], [1.4, 3.34, 14.88], [6.03, 6.69, 14.96], [1.6, 9.85, 14.99], [4.43, 9.85, 14.99], [3.02, 4.8, 15.3], [0.0, 4.77, 15.45], [3.02, 11.25, 15.58], [1.51, 12.73, 15.93], [4.52, 12.73, 15.93], [6.03, 1.37, 16.28], [3.02, 7.86, 16.41], [6.03, 7.83, 16.56], [1.41, 2.78, 16.87], [4.62, 2.78, 16.87], [3.02, 5.93, 16.9], [4.41, 9.28, 16.99], [1.62, 9.28, 16.99], [0.0, 4.19, 17.45], [0.0, 10.6, 17.45], [1.62, 11.92, 17.91], [4.41, 11.92, 17.91], [3.02, 2.44, 18.0], [4.62, 5.6, 18.02], [1.41, 5.6, 18.02], [0.0, 0.54, 18.33], [3.02, 0.52, 18.49], [0.0, 7.0, 18.61], [4.52, 8.47, 18.96], [1.51, 8.47, 18.96], [3.02, 9.95, 19.31], [0.0, 3.6, 19.44], [3.02, 3.58, 19.59], [4.43, 11.35, 19.91], [1.6, 11.35, 19.91], [0.0, 1.68, 19.93], [1.4, 5.03, 20.02], [4.63, 5.03, 20.02], [3.02, 12.76, 20.48], [3.02, 6.35, 20.48], [4.63, 7.67, 20.94], [1.4, 7.67, 20.94], [6.03, 11.01, 21.03], [1.6, 1.34, 21.05], [4.43, 1.34, 21.05], [3.02, 9.12, 21.36], [0.0, 9.09, 21.52], [3.02, 2.74, 21.64], [1.51, 4.22, 21.99], [4.52, 4.22, 21.99], [6.03, 5.69, 22.34], [3.02, 12.18, 22.47], [6.03, 12.15, 22.62], [1.41, 7.1, 22.94], [4.62, 7.1, 22.94], [3.02, 10.25, 22.96], [4.41, 0.77, 23.05], [1.62, 0.77, 23.05], [0.0, 8.51, 23.51], [0.0, 2.09, 23.51], [1.62, 3.41, 23.97], [4.41, 3.41, 23.97], [3.02, 6.76, 24.06], [4.62, 9.92, 24.08], [1.41, 9.92, 24.08], [0.0, 4.86, 24.4], [3.02, 4.84, 24.55], [0.0, 11.32, 24.67], [4.52, 12.79, 25.03], [1.51, 12.79, 25.03], [3.02, 1.44, 25.38], [0.05, 7.86, 25.53], [3.06, 7.76, 25.8], [4.35, 2.88, 25.94], [1.62, 2.87, 26.0], [0.08, 5.92, 26.21], [1.46, 9.29, 26.05], [4.66, 9.3, 26.08], [3.0, 4.17, 26.89], [3.07, 10.64, 26.5], [4.68, 12.0, 26.98], [1.44, 11.98, 26.94], [5.96, 2.36, 26.79], [1.65, 5.63, 27.57], [4.49, 5.53, 27.47], [2.94, 0.65, 27.45], [0.09, 0.56, 27.4], [3.11, 6.99, 27.97], [1.64, 8.55, 28.1], [4.65, 8.48, 28.07], [0.09, 10.0, 28.28], [2.99, 3.59, 29.01], [5.48, 3.06, 28.47], [1.48, 11.45, 28.89], [4.76, 11.43, 28.9], [1.96, 1.66, 29.07], [4.7, 4.87, 29.5], [1.98, 5.33, 29.96], [0.08, 11.92, 30.2], [0.25, 6.74, 30.22], [1.89, 8.22, 30.22], [4.6, 8.13, 30.2], [3.12, 11.68, 29.89], [3.39, 0.83, 30.23], [0.39, 1.01, 30.26], [0.2, 9.69, 30.39], [3.29, 9.74, 30.33], [4.79, 2.28, 30.1], [0.32, 3.94, 30.44], [1.85, 2.12, 43.43], [0.34, 0.51, 43.66], [0.34, 3.72, 41.28], [1.85, 2.12, 41.36], [1.85, 2.12, 39.11], [3.35, 3.72, 39.11], [0.34, 3.72, 36.84], [1.85, 2.11, 36.9], [1.85, 2.12, 34.67], [0.34, 3.72, 34.66], [0.38, 3.76, 32.48], [1.87, 2.16, 32.42], [1.85, 11.74, 43.43], [0.34, 10.14, 43.66], [0.34, 0.51, 41.28], [1.85, 11.74, 41.36], [1.85, 11.74, 39.11], [3.35, 0.51, 39.11], [0.34, 0.51, 36.81], [1.85, 11.74, 36.87], [1.84, 11.74, 34.59], [0.34, 0.52, 34.63], [0.37, 0.64, 32.46], [1.84, 11.75, 32.21], [1.85, 8.53, 43.43], [0.34, 6.93, 43.66], [0.34, 10.13, 41.28], [1.85, 8.53, 41.36], [1.85, 8.53, 39.11], [3.35, 10.14, 39.11], [0.33, 10.14, 36.8], [1.85, 8.53, 36.88], [1.84, 8.51, 34.61], [0.33, 10.13, 34.62], [0.32, 10.15, 32.48], [1.82, 8.48, 32.39], [1.85, 5.33, 43.43], [0.34, 3.72, 43.66], [0.34, 6.93, 41.28], [1.85, 5.33, 41.36], [1.85, 5.32, 39.11], [3.35, 6.93, 39.11], [0.34, 6.94, 36.84], [1.85, 5.33, 36.89], [1.84, 5.32, 34.64], [0.33, 6.92, 34.65], [0.31, 6.85, 32.5], [1.86, 5.3, 32.31], [4.87, 2.12, 43.43], [3.36, 0.51, 43.66], [3.35, 3.72, 41.28], [4.86, 2.12, 41.36], [4.86, 2.12, 39.11], [0.34, 3.72, 39.11], [3.36, 3.72, 36.85], [4.86, 2.11, 36.88], [4.88, 2.13, 34.61], [3.36, 3.72, 34.64], [3.38, 3.74, 32.49], [4.86, 2.16, 32.34], [4.87, 11.74, 43.43], [3.36, 10.14, 43.66], [3.35, 0.51, 41.28], [4.86, 11.74, 41.36], [4.86, 11.74, 39.11], [0.34, 0.51, 39.11], [3.36, 0.51, 36.8], [4.86, 11.74, 36.87], [4.86, 11.75, 34.59], [3.36, 0.52, 34.61], [3.35, 0.51, 32.44], [4.87, 11.75, 32.22], [4.87, 8.53, 43.43], [3.36, 6.93, 43.66], [3.35, 10.13, 41.28], [4.86, 8.53, 41.36], [4.86, 8.53, 39.11], [0.34, 10.14, 39.11], [3.35, 10.14, 36.81], [4.86, 8.53, 36.88], [4.85, 8.52, 34.62], [3.35, 10.14, 34.62], [3.33, 10.11, 32.46], [4.85, 8.47, 32.39], [4.87, 5.33, 43.43], [3.36, 3.72, 43.66], [3.35, 6.93, 41.28], [4.86, 5.33, 41.36], [4.86, 5.32, 39.11], [0.34, 6.93, 39.11], [3.35, 6.93, 36.86], [4.86, 5.33, 36.9], [4.86, 5.33, 34.67], [3.35, 6.92, 34.65], [3.34, 6.85, 32.46], [4.86, 5.31, 32.41]], "largest_force_eV_per_A": 0.071}, "notes_on_the_results": {"known_limit": "Against measurements of liquid metals on crystals with a gap, this method's works of separation did worse than predicting no change. They are those of ideal, clean faces, and can be many times the measured ones, above all on diamond, SiC and nitrides. ", "warnings": ["Alone, the slab of Mg₃Nb₆O₁₁ has states deep in its gap, as a face that isn't fully reconstructed does. Its bare levels, the dipole and the work may therefore be far from a real surface's, and so may the line-up where the crystals hardly bond.", "The joined cell has rearranged, moving an atom of Nb in Mg₃Nb₆O₁₁ by 1.5 Å, and another search could end elsewhere."]}, "run_times": ["structure search with the learned potential PET-MAD and D3 (256 atoms): 533 s on 16 vCPUs (AMD EPYC).", "r²SCAN+rVV10 potentials and edges of a bulk crystal in our DFT code (20 atoms): 6 s on 16 vCPUs (AMD EPYC).", "HSE06 band edges of a bulk crystal in our DFT code (20 atoms): 12 s on 16 vCPUs (AMD EPYC).", "r²SCAN+rVV10 relaxation of a slab in our DFT code, 3 runs (96 to 256 atoms): 131 to 3,135 s each on 16 vCPUs (AMD EPYC).", "r²SCAN+rVV10 single point of a slab in our DFT code (256 atoms): 1,110 s on 60 vCPUs (Intel Xeon).", "r²SCAN+rVV10 single point of a slab in our DFT code, 2 runs (96 to 160 atoms): 114 to 399 s each on 16 vCPUs (AMD EPYC)."]}